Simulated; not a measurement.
{"series": "Pairs of P on a site of Si with a defect between the sites in 4H-SiC, at the charge 0", "what_changes": "the partner", "about": "These values are gathered from the members' own records, and the series may have further members that aren't given here. A pair of members is compared in the methods that have both. The methods disagree on it if two put it in opposite orders, each by more than any stated margin, and it's otherwise too close to tell if one is within that margin. Signs are counted likewise. A percentage is null where the mean size is within the margin. Agreement between methods doesn't show that they're right.", "quantities": [{"quantity": "the relaxation volume, in Å³", "methods_and_checks": ["Plane-wave PAW DFT, from supercells' stresses, with each method on its own lattice. Against measurements, and as a share of their mean size, HSE06 missed the volumes of 12 dopants in Si, Ge, GaAs and diamond by 20% on average, the pressure shifts of 16 levels in Si, Ge, GaAs and InP by 19%, and the traceless dipoles of 6 defects in Si and diamond by 26%, with every clear sign right. Most of those levels' shifts are largely the band's own. No other host was checked, and so no oxide or nitride."], "members": [{"member": "an interstitial C", "HSE06": 9.6, "DD-r²SCAN": 9.7, "r²SCAN": 9.9}, {"member": "an interstitial F", "HSE06": 6.0, "DD-r²SCAN": 6.1, "r²SCAN": 6.4}, {"member": "an interstitial H", "HSE06": 0.0, "DD-r²SCAN": 0.2, "r²SCAN": 0.3}, {"member": "an interstitial N", "HSE06": 7.9, "DD-r²SCAN": 8.1, "r²SCAN": 8.3}], "agreement": {"margin": 0.7, "all methods": {"on_each_member's_sign": {"agree": 3, "disagree": 0, "too_close_to_tell": 1}, "on_each_pair's_order": {"agree": 6, "disagree": 0}}, "DD-r²SCAN against HSE06": {"on_each_member's_sign": {"agree": 3, "disagree": 0, "too_close_to_tell": 1}, "on_each_pair's_order": {"agree": 6, "disagree": 0}, "mean_difference": 0.15, "mean_absolute_difference_as_percent_of_the_mean_size": 2.6, "mean_absolute_difference_in_changes_between_members_as_percent_of_their_mean_size": 1.3}, "r²SCAN against HSE06": {"on_each_member's_sign": {"agree": 3, "disagree": 0, "too_close_to_tell": 1}, "on_each_pair's_order": {"agree": 6, "disagree": 0}, "mean_difference": 0.35, "mean_absolute_difference_as_percent_of_the_mean_size": 6.0, "mean_absolute_difference_in_changes_between_members_as_percent_of_their_mean_size": 1.3}}}]}